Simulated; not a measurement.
{"property": "local vibrational modes of a defect", "host": "Hf₀.₅Zr₀.₅O₂ in hafnia's polar orthorhombic form, with Hf and Zr in alternate (001) planes", "formula": "HfZrO4", "defect": "N on a site of O", "symbol": "N_O", "charge": "+2", "space_group_of_the_host": "Pc", "series": ["Local modes of an atom on a site of O in Hf₀.₅Zr₀.₅O₂ in hafnia's polar orthorhombic form, with Hf and Zr in alternate (001) planes", "Local modes of N_O in Hf₀.₅Zr₀.₅O₂ in hafnia's polar orthorhombic form, with Hf and Zr in alternate (001) planes, by charge", "Local modes of N_O(+2) across hosts"], "method": "Every value is calculated by DFT, and not measured, in the plane-wave PAW program VASP 6.6.1, and is in the meta-GGA r²SCAN unless it's under another method's name. The cell has 96 sites, on the lattice of r²SCAN in our DFT code, with one mean-value k-point, a cutoff of 500 eV and the PAW files Hf_sv_GW, N_GW_new, O_GW_new and Zr_sv_GW. Its charge has a uniform background, and its forces no correction for that. Each run began with a rough one in PBEsol, from neutral atoms, whose mismatch in charge can set off a BRMIX warning there. The form and spin that it starts from were the lowest at this charge in HSE06, in a search of many sites, shapes and spins in our DFT code, on an earlier build, in which this charge is stable for some Fermi levels. That leaves out states whose carrier spreads into the host's bands. Such a search misses a lower form in about 4% of cases. r²SCAN relaxed that start, and moved the light atom (N#1) by ±0.02 Å along three axes. The other force constants began as the perfect supercell's in r²SCAN, with guessed springs for new bonds. Those that a local mode needs were then calculated, by further moves along it, until at least 95% of it lay along calculated moves. That analysis is by our own code. To compare methods, the screened hybrid HSE06 and the GGAs PBEsol and RPBE were each set to relax the defect in that cell, and to move it there along the highest of those modes, up to three (only the highest of a degenerate set), allowing for a small change in their shape. All keep that one lattice. Each method's own would change its values. There is no dispersion term, spin–orbit coupling, temperature or zero-point expansion of the lattice.", "lab_check": "For modes of heavier atoms, r²SCAN passed a check against 45 measured lines in semiconductors, with none in an oxide. It found no mode for one. Its harmonic values of the rest were 2.0% off on average and 9% at worst, and its changes between defects in one host were 8% off, with the right sign in 269 of the 270 that were over 3%. HSE06 was about 2% off, and PBEsol and RPBE 3 to 4% too low. Over both H and heavier atoms, 45 isotope shifts were 4.6% off. Most of the measured lines were read in abstracts, reviews and tables, and no mode in a gap of the host's bands was among them.", "known_error": "In 95 defects in oxides, nitrides and other crystals with wide gaps, a cell of about twice this size changed local modes by 0.5% on average and 2.6% at most, but for one that relaxed otherwise. A 2×2×2 k-mesh changed those of about 120 defects by 0.2% on average and 3% at most. Harder PAW files at 950 eV changed 115 defects' modes by 0.5% on average and 7% at most. Moving every atom changed three defects' by at most 0.2%. A mode near a band's edge can count as local in one cell and not in another, and one can be missed if it's weakly localised, above all in a gap, or if it lies mostly on a displaced neighbour. Under 1,000 cm⁻¹ HSE06's values, which come from its forces, are now and then rough. ", "definitions": "A local mode here lies outside the perfect crystal's phonon bands (over 1% above their top, or in a gap and 2.5% clear of them), and has at least 30% of its kinetic energy on the light atoms and their neighbours. The defect's other atoms may have modes of their own, which are given apart, and only where they were calculated and lie over 2% above the bands. The point group is that of the atoms within about 3 Å of the defect, to 0.05 Å. Modes that it makes degenerate are given as one, at their mean, since the cell's shape and its k-points can split them, and can lower the point group too. Wavenumbers are harmonic unless they're called anharmonic, and are for each element's commonest isotope. Whether a mode shows in infrared absorption or Raman scattering isn't calculated. A light atom's force constants and own wavenumbers are with every other atom held, along its three principal axes, and aren't lines of a spectrum. Its quartiles are those of the wavenumbers among which its kinetic energy along that axis is shared once all atoms move. Inside the host's bands these are rough, since they rest mostly on the perfect crystal's force constants, and are no sharp lines. A small v is a vacancy.", "notes": ["In the search this charge was stable over less than 0.15 eV of Fermi levels in HSE06, so it may not occur in equilibrium."], "structure_in_r²SCAN": {"shape": "One N lies 0.97 Å from a 3-fold site of O, with 1 O at 1.40 Å, 1 Hf at 2.10 Å and 1 Zr at 2.22 Å.", "point_group": "C1", "atoms_Å": {"N#1": "0.000 0.000 0.000", "O#2": "1.359 0.305 0.140", "Hf#3": "-0.084 1.815 1.056", "Zr#4": "-0.285 -1.243 -1.817"}, "largest_force_left_eV/Å": 0.008}, "electrons_in_r²SCAN": {"net_spin_μB": 1, "moments_in_the_atoms'_spheres_μB": {"N#1": 0.57, "O#2": 0.11}, "least_gap_within_one_spin_at_the_k_point_eV": 2.06, "energies_of_other_net_spins_above_it_unrelaxed_eV": {"3 μB": 4.39}}, "top_of_the_host's_phonon_bands_in_r²SCAN": "784 cm⁻¹, from the force constants of a perfect cell of 144 sites. Those lack the long-range field of the longest longitudinal optical waves, which may lie higher, or in a gap. Without that field a gap among the optical bands can also close, and a mode in it then isn't listed.", "local_modes": [{"r²SCAN_wavenumber_cm⁻¹": 965, "degeneracy": 1, "lies": "23% above the host's phonon bands", "motion": "It mainly stretches O#2–N#1.", "shares_of_its_kinetic_energy": {"N#1": 0.53, "O#2": 0.45}, "moves_for_a_longest_of_1": {"N#1": "-0.93 -0.30 -0.21", "O#2": "0.85 0.10 0.11"}, "changes_of_bonds_with_those_moves": {"N#1–O#2": 1.85, "N#1–Hf#3": 0.33, "N#1–Zr#4": -0.48}, "isotopes_in_r²SCAN": [{"change": "¹⁵N in place of ¹⁴N at N#1", "wavenumber_cm⁻¹": 947, "shift_cm⁻¹": -17.2}, {"change": "¹⁸O in place of ¹⁶O at O#2", "wavenumber_cm⁻¹": 940, "shift_cm⁻¹": -24.5}], "by_method_cm⁻¹": {"r²SCAN": 965, "HSE06": 1051, "PBEsol": 985, "RPBE": 942}, "methods'_range_as_%_of_their_mean": 11.0}], "light_atoms_in_r²SCAN": [{"atom": "N#1", "neighbours_Å": {"O#2": 1.4, "Hf#3": 2.101, "Zr#4": 2.22}, "principal_axes": [{"axis": "-0.65 -0.60 -0.47", "force_constant_eV/Å²": 29.4, "own_wavenumber_cm⁻¹": 755, "quartiles_cm⁻¹": [470, 730, 960]}, {"axis": "-0.76 0.52 0.39", "force_constant_eV/Å²": 22.4, "own_wavenumber_cm⁻¹": 659, "quartiles_cm⁻¹": [320, 720, 730]}, {"axis": "0.00 -0.61 0.79", "force_constant_eV/Å²": 5.81, "own_wavenumber_cm⁻¹": 336, "quartiles_cm⁻¹": [240, 330, 380]}]}], "bonds_by_method_Å": {"N#1–O#2": {"r²SCAN": 1.4, "HSE06": 1.377, "PBEsol": 1.388, "RPBE": 1.407}}, "host_crystal": {"primitive_cell_Å": ["0.0000 5.0511 0.0000", "-0.0077 0.0000 5.0781", "5.2654 0.0000 -0.0080"], "supercell_matrices": {"96 sites": [[0, 0, 2], [1, 2, 0], [-2, 0, 1]]}}, "run_times": ["r²SCAN relaxation, force constants and local modes, in VASP, in the small cell (96 atoms): 5,859 s on 16 vCPUs (AMD EPYC).", "HSE06 relaxation and displacements, in VASP, in the small cell (96 atoms): 9,701 s on 32 vCPUs (AMD EPYC).", "PBEsol relaxation and displacements, in VASP, in the small cell (96 atoms): 2,021 s on 16 vCPUs (AMD EPYC).", "RPBE relaxation and displacements, in VASP, in the small cell (96 atoms): 1,405 s on 16 vCPUs (AMD EPYC).", "r²SCAN single point at another spin, in VASP, in the small cell (96 atoms): 561 s on 16 vCPUs (Intel Xeon)."]}